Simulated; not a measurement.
{"formula": "FrAgPuSe3", "space_group": "Cmcm", "property": "Bader charges", "method": {"name": "r²SCAN+rVV10, with Bader's analysis of the density", "program": "our DFT code", "known_error": "In our tests on over 100 crystals, our DFT code's and VASP's mean charges of an element differed by 0.01 e in the median, and by about 0.3 e at most, in perchlorates, where our DFT code's match a calculation with all the electrons."}, "notes": ["Sites are numbered by element in the order of the structure's list, and are given only where an element's atoms differ by 0.05 e or more.", "A Bader charge is not an oxidation state: in a salt it's usually smaller, and in an alloy it also counts how the atoms share the space.", "Our own script averages the atoms' charges, and gives any maximum of the density on a bond between two like atoms of a non-metal or metalloid to those atoms.", "The values leave out spin–orbit coupling.", "The remaining notes are on the crystal's structure and ground state.", "Nearly all the compounds of Fr from which the hull is built are copies of like elements' compounds, so a missing competing phase is likelier than usual.", "A partly filled 5f shell has several states in r²SCAN, and a calculation can end in one that is up to 0.1 eV per atom above the lowest, with another gap and another ranking of the magnetic orders.", "r²SCAN puts the filled 5f levels of plutonium too high and the empty ones too low, so the real gap may be much wider than r²SCAN's.", "r²SCAN+rVV10 can choose the wrong magnetic order, or give one to a crystal that really has none."], "caution": "The crystal's structure or ground state is in some doubt; see the notes after the results.", "structure": {"cell": {"a": 4.266, "b": 15.86, "c": 10.865}, "sites": [["Fr", "4c", 0, 0.2548, 0.25], ["Ag", "4c", 0, 0.5422, 0.25], ["Pu", "4a", 0, 0, 0], ["Se", "4c", 0, 0.943, 0.25], ["Se", "8f", 0, 0.3831, 0.5383]], "relaxed_in": "r²SCAN+rVV10", "starting_structure": "a guess, made by putting other elements into another crystal's structure, with its cell estimated from like compounds, by learned potentials and a fit to DFT's volumes"}, "values": {"mean_charges_e": {"Fr": 0.81, "Ag": 0.19, "Pu": 1.8, "Se": -0.93}, "charges_of_unlike_sites_e": {"Se1": -0.89, "Se2": -0.96}, "mean_basin_volumes_Å3": {"Fr": 41.3, "Ag": 20.7, "Pu": 20.0, "Se": 33.9}}, "ground_state": {"method": "r²SCAN+rVV10", "program": "our DFT code", "energy_above_hull_meV_per_atom": 0, "magnetic_order": "antiferromagnetic", "kind_of_order_is_decided_in_this_method": false}, "notes_on_the_results": {"notes": ["The remaining notes are on the crystal's structure and ground state.", "The ground state's moments on plutonium are the spins alone, without the orbital moments that spin–orbit coupling brings. The real moments on plutonium, and their order, may be quite different, or they may vanish.", "The magnetic order is undecided, since the lowest states are too close to rank with confidence.", "The ground state's band edges weren't searched for again with spin–orbit coupling, so its gap with that may be too wide."]}, "run_times": {"this_property": ["Our DFT code, r²SCAN+rVV10 single point with Bader charges (24 atoms, 60 k-points, spin-polarised): 2.7 min on 16 vCPUs (Intel Xeon)."]}}